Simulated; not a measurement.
{"formula": "Ca10(O2)(PO4)6", "space_group": "P-3", "property": "pair of antisites", "of": {"defect": "O and P on each other's sites", "charge": 0}, "method": {"name": "r²SCAN supercell, relaxed in a fixed cell", "program": "dft", "known_error": "It wasn't checked against measurement; in our tests larger cells changed it by up to 0.52 eV, and may change it by more where the two atoms aren't neighbours or leave their sites."}, "notes": ["Only the neutral defect was calculated, though in a crystal with a gap a charged one may cost less.", "An element's sites are numbered in the order in which the structure lists them.", "The remaining notes are on the crystal's structure and ground state.", "The gap in r²SCAN is typically 20 to 30% too narrow, by our tests."], "caution": "Some of these results are doubtful; see the notes after them.", "structure": {"cell": {"a": 9.35, "c": 6.839}, "sites": [["Ca", "2d", "1/3", "2/3", 0.0133], ["Ca", "2d", "1/3", "2/3", 0.5172], ["Ca", "6g", -0.0078, 0.2396, 0.2414], ["P", "6g", 0.0283, 0.6316, 0.2538], ["O", "2c", 0, 0, 0.1105], ["O", "6g", 0.0704, 0.7596, 0.4173], ["O", "6g", 0.0982, 0.7286, 0.0622], ["O", "6g", 0.1177, 0.5323, 0.287], ["O", "6g", 0.1596, 0.4832, 0.7569]], "relaxed_in": "r²SCAN", "starting_structure": "a guess, made by putting other elements into another crystal's structure, and relaxing or resizing it with learned potentials"}, "values": {"energy_to_exchange_two_nearby_atoms_eV": null}, "ground_state": {"method": "r²SCAN", "program": "dft", "energy_above_hull_meV_per_atom": 0, "magnetic_order": "none"}, "notes_on_the_results": {"notes": ["Those differ slightly, which adds to the error of any difference between the runs, and can by itself fail a check.", "Its energy isn't settled. A pair that lies 0.88 eV above the cheapest fails a check. Of the 63 atoms over 5.1 Å away, it moves 4 by more than the 0.5 Å that is allowed. The largest such move is O's 0.71 Å, so the supercell may be too small for it, or the crystal unstable. In a supercell of 126 atoms that repeats every 11.6 Å, the calculation gave 10.40 eV for the exchange of O1–P (3.72 Å). A lone swap's energy in this crystal may be very different, so nothing here counts as a value. A learned potential (PET-OMat) gave DFT its first guess. O3–P (1.54 Å), O4–P (1.55 Å), O5–P (1.54 Å), O2–P (1.54 Å) and O4–P (3.46 Å) don't count, since on relaxing one of the two atoms goes back to its own site. But the exchange of O4–P (1.55 Å) then leaves another defect, with an atom of O 1.1 Å from the nearest O site. That takes only about 6.1 eV, on the relaxation's k-points and with no further check, so the crystal may disorder more easily than its swap suggests."]}, "run_times": {"this_property": ["The learned potential PET-OMat, relaxations of a supercell with an antisite pair, 2 runs (126 atoms): 3.9 min (5 defect positions) and 8.0 min (12 defect positions) on 16 vCPUs.", "r²SCAN relaxation in a fixed cell, 11 runs (126 atoms, 4 k-points): from 44 s (7 steps) to 3.5 min (34 steps) on 16 vCPUs, summing to 21 min.", "r²SCAN single point, 21 runs: from 17 s (42 atoms, 81 k-points) to 3.7 min (126 atoms, 3×3×3 k-mesh) on 16 vCPUs, summing to 23 min.", "r²SCAN single point (42 atoms, 12 k-points): 12 s on 4 vCPUs (Intel Xeon).", "r²SCAN single point (126 atoms, 4 k-points, spin-polarised): 6.5 min on 16 vCPUs (AMD EPYC).", "Together these used 17 vCPU-hours.", "Its runs, timed or not, include those on the perfect crystal."]}}